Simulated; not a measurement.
{"film": "amorphous In–Ga–Zn oxide (In:Ga:Zn = 1:4:1)", "defect": "an added O₂ molecule", "series": "O₂ molecules in amorphous In–Ga–Zn oxide (In:Ga:Zn = 1:4:1), from site to site", "method": "Plane-wave PAW DFT in our DFT code, at the one k-point (¼, ¼, ¼) and at the film's own fixed lattice. r²SCAN found the structures, with the middle of a smooth cutoff at 330 eV in the searches and then at 540 eV. HSE06, DD-PBE0 and HISS are single points at those structures, at 510 eV. DD-PBE0 has 1/ε∞ = 0.294 of exact exchange, by the film's calculated ε∞, and HISS is a double range-separated hybrid. An even number of electrons was relaxed without spin, and then tested for a lower magnetic state in r²SCAN, but not in the hybrids. \"HSE06, relaxed\" is no single point, but has each structure converged again in HSE06. At each charge DFT relaxed starting structures about the site. Where a first round of those gave a form of the wanted sort, with an even number of electrons, a learned potential proposed more. The lowest form of that sort was taken, which needn't be the lowest in the cell. Where hops were searched, it then settled, step by step, into any lower minimum that it reaches with its charge kept, either over less than 0.2 eV or, if that minimum is no hop away, by a way no higher than its lowest hop. The film wasn't annealed about it. The two added O stay bonded: as a molecule at 0, a superoxide at −1 and a peroxide at −2. Unlike other even forms, the molecule was relaxed with spin, as a triplet, and has to keep at least 1.4 of its spin of 2 on its own atoms. Two separate added O may lie lower, and so may the charge −4, as two oxide ions. The first starts lay within about 3.5 Å of the chosen O, and were followed wherever they relaxed to. No dispersion correction was added, which would lower a molecule's energy in the film. Its turning and rattling are treated as harmonic vibrations, which is crude in a wide void. A hop moves the defect by over 1.5 Å, or changes which anions are bonded to each other. It keeps its charge all the way, and in r²SCAN has a barrier back of at least 0.15 eV. Ways on which the charge leaves for a band weren't aimed at, and don't count. A hop may only cross the void that it's in, and leaving that can take several times as much, so the lowest doesn't show how mobile it is. It starts beside its cell's widest void, so the barriers to leaving that are probably higher than those between narrower places. Only the triplet's moves to other voids were aimed at, and at most sites only to those in which the molecule has at least 1.6 of its spin. That shuts out narrow voids, and any where it shares its spin with the film's O. A way counts if it keeps 1.4 at every minimum, though it may have less at a saddle. Splitting, or bonding to the film's O as a singlet, may be easier. A hop's barrier is r²SCAN's highest saddle over the start, with no zero-point energy or correction for images. Where it has several, those within 0.1 eV of that one were tested too, and some lower ones, as where its prefactor is large. Its rate adds the waiting time over any of them that lengthens the wait by a quarter or more in some method. An untested one may still be the slowest. A rate is along that one way, and counts no time in any minimum but the start. A hop's end may fall further. A single hop may be undone, so these aren't the activation energies of diffusion. Climbing-image nudged elastic bands (NEBs) ran towards the likeliest neighbouring minima. A saddle was sought at each hump, and any that converged was relaxed down both sides, until saddles, or NEBs with no hump, joined the two ends, or a few rounds had run. The lowest hops found are given, with each sort of end in turn. Rates are from harmonic transition-state theory with quantum modes and no thermal expansion, times Skodje and Truhlar's tunnelling factor for a parabolic barrier. A prefactor is one saddle's rate divided by exp(−barrier/kT), so it includes the zero-point energy, which the barrier leaves out. Every method's rate has r²SCAN's prefactor, in which any other mode within 15 cm⁻¹ of zero counts as 15. The modes are the whole cell's, at the lower cutoff. Structures and charges are r²SCAN's. A way that was still unjoined after a few rounds of NEBs was dropped, unless those put it under every joined hop, in which case more were run. In, Ga and Zn count as bonded to O, F or N within 2.65, 2.35 and 2.5 Å, and to Cl within 0.35 more. Two anions are bonded within 2.1 Å, or 2.3 with Cl. A metal's count of O leaves out an added O₂. Its bond to O is broken or made if it passes that length by 0.15 Å on both sides.", "film's_making": "The film is modelled by 8 cubic, periodic and stoichiometric cells of 174 atoms, with no surface and no hydrogen of their own. A learned potential cooled each from a melt, at 10 K/ps from 1,900 to 700 K, at no pressure. r²SCAN relaxed the cells to zero pressure, though a cube keeps a shear stress of about 1 GPa, and aged them: it put a vacancy (neutral, and +2) or a proton at each O, or a hydride beside each metal atom, relaxed, undid that and relaxed again, and kept any form that was over 0.04 eV lower with no O–O or metal–metal bond. A wider search can still find lower ones. A sputtered or ALD film isn't made so, and its structure may differ.", "known_errors": "At 14 sites of seven such defects in two compositions, r²SCAN's search was repeated with about twice the starts and paths. Two, of F and Cl in an O's place, found lower starts and hadn't ended. Of the others' 14 lowest barriers, eight stayed within 0.05 eV, and six fell, by 3 to 23%, so a lower hop is often missed. Converged again in cells four times as large, in r²SCAN at the lower cutoff, 13 barriers moved by 0.06 eV (root mean square; 4% of their mean), and one of them by about 20%. Another, which moves 26 atoms, didn't converge there. At the same structures, 94 r²SCAN barriers, none of them O₂'s, differed in VASP by 0.05 eV (root mean square; 4% of their mean), and the oxide ion's by 9%. Against the RPA at the same structures, 131 barriers of F, Cl, N₂ and the oxide ion differed by 8% in r²SCAN, 4% in HSE06, 5% in DD-PBE0 and 14% in HISS (root mean squares, over their mean of 1.3 eV). These defects' prefactors weren't tested, and nor was the harmonic approximation.", "lab_check": "We know of no measured barrier or rate that is surely this defect's, so these values are unchecked.", "cell": {"atoms": "In12 Ga48 Zn12 O102", "side_Å": 12.87, "film's_density_g/cm³": 5.53}, "site": "cell 4, site 124, an O that was chosen beside its cell's widest void", "charges": [{"charge": "0", "start": {"it_is": "a triplet O₂ molecule", "bonds": ["O–O at 1.209 Å"], "its_anions": [{"atom": "O", "its_metals_(and_how_many_O_each_has)": "none", "Bader_charge_e": -0.03, "spin": 0.95}, {"atom": "O", "its_metals_(and_how_many_O_each_has)": "none", "Bader_charge_e": -0.07, "spin": 0.91}]}, "other_charges'_lowest_forms,_with_electrons_at_the_conduction_edge": {"−1": {"away_Å": 0.6, "over_this_start,_with_that_move_but_no_barrier_eV": {"r²SCAN": -0.74, "HSE06": -0.96, "DD-PBE0": -1.45, "HISS": -1.46, "HSE06, relaxed": -0.99}}, "−2": {"away_Å": 2.9, "over_this_start,_with_that_move_but_no_barrier_eV": {"r²SCAN": -1.28, "HSE06": -1.62, "DD-PBE0": -2.57, "HISS": -2.44, "HSE06, relaxed": -1.67}}}, "search": "12 relaxations at neighbouring places, 10 NEBs and 7 saddles, some of which may be the same", "hops": [{"hop": "O₂ moves to another place", "its_move_Å": 4.61, "saddles_on_the_way": 2, "film's_change": {"furthest_move": "O by 4.96 Å", "move_over_0.5_Å": "3 O and 3 Zn", "bonds_broken": "2 Zn–O", "bonds_made": "3 Zn–O"}, "saddle": {"its_unstable_mode_moves_most": "O", "bonds": ["O–O at 1.247 Å"], "its_anions": [{"atom": "O", "its_metals_(and_how_many_O_each_has)": "none", "Bader_charge_e": -0.09, "spin": 0.85}, {"atom": "O", "its_metals_(and_how_many_O_each_has)": "Ga at 2.22 Å (4 O), Ga at 2.24 Å (4 O)", "Bader_charge_e": -0.22, "spin": 0.73}], "moving_O's_metals": "Ga at 2.22 Å (4 O), Ga at 2.24 Å (4 O)", "atoms_within_3.5_Å_of_the_moving_O_xyz": "O 0.00 0.00 0.00; O 0.60 -0.87 0.66; Ga 1.37 1.41 1.03; Ga -1.66 0.27 1.48; O 0.37 -1.78 -1.42; O 2.06 0.86 -0.60; O -0.06 0.89 2.24; O -2.06 -1.27 0.57; Ga -1.49 -1.64 -1.37; O -2.06 1.81 0.49; Ga 1.94 -0.82 -1.89; O 0.59 3.11 0.88; O -2.76 -0.27 -1.79; Zn 0.90 -3.25 -0.32", "imaginary_wavenumber_cm⁻¹": 175}, "end": {"it_is": "a triplet O₂ molecule", "bonds": ["O–O at 1.215 Å"], "its_anions": [{"atom": "O", "its_metals_(and_how_many_O_each_has)": "Ga at 2.22 Å (4 O)", "Bader_charge_e": -0.17, "spin": 0.75}, {"atom": "O", "its_metals_(and_how_many_O_each_has)": "Zn at 2.48 Å (3 O)", "Bader_charge_e": -0.06, "spin": 0.9}]}, "end_over_the_start_eV": {"r²SCAN": 2.17, "HSE06": 2.36, "DD-PBE0": 2.38, "HISS": 2.47, "HSE06, relaxed": 2.34}, "barrier_eV": {"r²SCAN": 3.3, "HSE06": 3.59, "DD-PBE0": 3.66, "HISS": 3.9, "HSE06, relaxed": 3.55}, "barrier's_range_across_methods": {"eV": 0.61, "percent_of_their_mean": 17}, "zero-point_change_eV": -0.03, "rates": {"100 °C": {"prefactor_THz": 1.5, "log10_of_the_rate_per_second": {"r²SCAN": -32.3, "HSE06": -36.3, "DD-PBE0": -37.3, "HISS": -40.5, "HSE06, relaxed": -35.8}, "range_in_decades": 8.2}, "250 °C": {"prefactor_THz": 1.1, "log10_of_the_rate_per_second": {"r²SCAN": -19.7, "HSE06": -22.5, "DD-PBE0": -23.2, "HISS": -25.5, "HSE06, relaxed": -22.2}, "range_in_decades": 5.8}, "400 °C": {"prefactor_THz": 0.97, "log10_of_the_rate_per_second": {"r²SCAN": -12.7, "HSE06": -14.9, "DD-PBE0": -15.4, "HISS": -17.2, "HSE06, relaxed": -14.6}, "range_in_decades": 4.5}}}], "notes": ["r²SCAN's search found a way at about 1.37 eV on which its charge or spin doesn't stay in place, and which isn't counted.", "In r²SCAN, HSE06, DD-PBE0, HISS and relaxed HSE06, another charge's lowest form lies under the top of every hop that was found, so it may sooner change its charge in a film that has free electrons. Doing so in place may take more."]}], "note_on_the_runs": "A run of rough relaxations has up to four, with the time of all and the steps of the longest.", "run_times": ["rough r²SCAN relaxations of a search, in our DFT code, 3 runs (176 atoms): 931 to 2,232 s each on 8 vCPUs (AMD EPYC 9755, Intel Xeon).", "rough r²SCAN bands, with their saddles and descents, in our DFT code, 10 runs (176 atoms): 712 to 6,609 s each on 8 vCPUs (AMD EPYC, AMD EPYC 9755, Intel Xeon).", "r²SCAN saddle search and single point, in our DFT code (176 atoms): 1,059 s on 16 vCPUs (Intel Xeon).", "single points in HSE06, DD-PBE0, HISS, with the search for lower states, in our DFT code, 2 runs (176 atoms): 149 to 264 s each on one H100.", "HSE06 saddle search and single point, in our DFT code (176 atoms): 122 s on one H100.", "r²SCAN relaxation and single point, in our DFT code (176 atoms): 735 s on 16 vCPUs (Intel Xeon).", "HSE06 relaxation and single point, in our DFT code (176 atoms): 70 s on one H100.", "the whole cell's rough r²SCAN force constants, by finite differences, in our DFT code, 2 runs (176 atoms): 323 to 342 s each on one H100."]}